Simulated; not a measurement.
{"material": "amorphous Si₆₇Sr₂₄Al₉ oxide", "family": "silicate, aluminate and oxynitride glasses", "design": {"Al": 9, "Mg": 0, "Sr": 24, "La": 0, "Y": 0, "Sc": 0, "Ta": 0, "Ti": 0, "nitrogen": 0}, "nominal_atomic_percent": {"Si": 24.68, "Sr": 8.84, "Al": 3.31, "O": 63.17}, "method": "One small cell of this glass, which a learned potential quenched from the melt. r²SCAN in the DFT code relaxed the atoms without spin, in a cell whose volume the potential had set, and HSE06 was run on the result. A gap lies between a cell's highest filled and lowest empty levels at Γ, so tail and defect states count. The formation energy is from the elements' crystals and O₂ and N₂ molecules, with no correction. The quench is many orders of magnitude faster than any real melt's, and the glass has no hydrogen or pores, so a deposited film may be denser or lighter. This composition may crystallise or unmix when it is really melted.", "check_against_measurements": "None of these values has been checked against measurements.", "atoms_in_the_cell": {"Al": 2, "O": 50, "Si": 20, "Sr": 7}, "shows_crystalline_order": false, "formation_energy_ev_per_atom": -3.049, "r2scan_gap_ev": 4.546, "hse06_gap_ev": 5.621, "relaxation": {"converged": true, "steps": 7, "energy_change_ev": -0.141, "largest_force_left_ev_per_angstrom": 0.059}, "structure_from_the_learned_potential": {"cubic_cell_side_angstrom": 10.569, "positions_angstrom": {"Al": [[5.665, 7.809, 4.876], [8.792, 8.116, 4.173]], "O": [[1.712, 1.408, 9.873], [1.009, 2.73, 7.534], [2.304, 9.309, 9.821], [4.025, 2.768, 8.738], [9.562, 9.484, 0.184], [9.384, 4.42, 3.774], [9.718, 6.657, 10.407], [5.815, 9.496, 5.335], [4.13, 7.677, 4.065], [10.452, 0.517, 8.354], [5.628, 1.501, 2.232], [2.679, 0.746, 7.601], [2.472, 6.546, 2.184], [9.836, 6.847, 4.7], [2.135, 5.025, 7.483], [3.912, 3.052, 0.866], [4.078, 5.032, 3.554], [8.574, 4.326, 9.478], [10.315, 4.697, 6.291], [7.314, 2.207, 8.859], [7.316, 0.861, 4.121], [3.387, 4.99, 9.809], [6.561, 4.599, 7.689], [7.496, 10.085, 9.018], [1.948, 3.793, 5.186], [1.588, 10.347, 1.429], [7.831, 0.172, 1.636], [1.847, 6.962, 9.308], [3.008, 1.57, 2.757], [1.299, 8.678, 7.358], [3.923, 0.457, 0.512], [7.337, 0.761, 6.668], [3.861, 8.231, 7.928], [9.306, 8.649, 2.615], [9.745, 4.279, 1.177], [0.694, 4.609, 9.703], [5.251, 0.533, 8.306], [4.537, 2.054, 6.21], [0.447, 1.916, 2.346], [5.71, 6.559, 6.1], [7.935, 5.41, 5.727], [8.413, 9.311, 5.351], [7.574, 5.487, 2.08], [1.404, 10.469, 4.079], [5.203, 6.776, 1.876], [7.915, 2.754, 2.256], [5.925, 4.061, 10.109], [7.547, 7.127, 7.913], [7.267, 8.11, 1.11], [7.054, 7.512, 3.695]], "Si": [[6.891, 0.743, 8.219], [4.161, 1.637, 1.632], [9.785, 5.099, 10.285], [3.896, 6.488, 2.916], [2.393, 0.119, 0.055], [8.607, 4.239, 2.354], [6.779, 6.913, 2.152], [9.42, 5.364, 5.131], [4.146, 1.548, 7.642], [7.192, 10.386, 5.369], [1.236, 1.306, 8.238], [7.014, 6.008, 6.923], [7.174, 1.325, 2.602], [1.186, 4.004, 6.555], [7.111, 3.816, 9.012], [2.37, 8.305, 8.47], [8.499, 9.242, 1.333], [4.337, 3.708, 10.01], [1.489, 0.794, 2.792], [1.991, 5.372, 9.072]], "Sr": [[0.827, 7.92, 1.094], [9.707, 1.439, 0.166], [4.269, 4.373, 5.805], [1.824, 4.03, 2.797], [2.89, 9.567, 5.627], [5.861, 8.371, 9.243], [9.52, 8.801, 8.308]]}}, "structure_relaxed_by_dft": {"cubic_cell_side_angstrom": 10.569, "positions_angstrom": {"Al": [[5.656, 7.826, 4.874], [8.81, 8.151, 4.188]], "O": [[1.731, 1.381, 9.844], [1.003, 2.729, 7.52], [2.326, 9.297, 9.781], [4.021, 2.741, 8.738], [9.584, 9.483, 0.182], [9.381, 4.442, 3.797], [9.683, 6.673, 10.462], [5.8, 9.499, 5.357], [4.126, 7.645, 4.058], [10.459, 0.513, 8.339], [5.66, 1.469, 2.189], [2.673, 0.727, 7.559], [2.491, 6.516, 2.18], [9.859, 6.874, 4.68], [2.122, 5.023, 7.516], [3.925, 3.017, 0.886], [4.15, 4.996, 3.517], [8.507, 4.379, 9.5], [10.364, 4.736, 6.273], [7.231, 2.255, 8.811], [7.305, 0.814, 4.113], [3.308, 4.941, 9.878], [6.53, 4.656, 7.688], [7.49, 10.153, 9.05], [2.014, 3.801, 5.205], [1.596, 10.339, 1.388], [7.895, 0.217, 1.622], [1.815, 6.944, 9.333], [3.048, 1.497, 2.759], [1.278, 8.622, 7.357], [3.944, 0.432, 0.483], [7.323, 0.767, 6.669], [3.846, 8.159, 7.925], [9.322, 8.715, 2.64], [9.707, 4.288, 1.2], [0.626, 4.618, 9.713], [5.23, 0.501, 8.264], [4.538, 2.08, 6.208], [0.501, 1.915, 2.32], [5.717, 6.574, 6.088], [7.965, 5.477, 5.768], [8.403, 9.303, 5.404], [7.58, 5.515, 2.113], [1.387, 10.395, 4.024], [5.223, 6.793, 1.86], [7.9, 2.779, 2.329], [5.87, 4.095, 10.098], [7.525, 7.17, 7.947], [7.297, 8.138, 1.119], [7.062, 7.544, 3.699]], "Si": [[6.86, 0.768, 8.215], [4.182, 1.587, 1.62], [9.733, 5.121, 10.317], [3.919, 6.455, 2.904], [2.413, 0.096, 0.025], [8.594, 4.258, 2.393], [6.794, 6.947, 2.16], [9.435, 5.395, 5.138], [4.134, 1.539, 7.61], [7.179, 10.374, 5.39], [1.248, 1.29, 8.209], [7.007, 6.065, 6.941], [7.204, 1.323, 2.609], [1.22, 4.008, 6.547], [7.061, 3.856, 9.003], [2.358, 8.258, 8.459], [8.528, 9.262, 1.338], [4.297, 3.677, 10.019], [1.502, 0.755, 2.768], [1.945, 5.357, 9.097]], "Sr": [[0.843, 7.908, 1.131], [9.79, 1.39, 0.135], [4.338, 4.385, 5.783], [1.906, 4.001, 2.812], [2.816, 9.472, 5.61], [5.813, 8.431, 9.247], [9.497, 8.819, 8.266]]}}, "run_times": ["a learned potential's quench at 7 K/ps in LAMMPS, 4 melts to a run, 4 runs (399 to 402 atoms): 4,581 to 4,897 s each on 4 vCPUs (AMD EPYC).", "a learned potential's quench of 6 small cells in LAMMPS (79 atoms): 172 s on 4 vCPUs (AMD EPYC).", "r²SCAN relaxation, 6 runs (79 to 81 atoms): 30 to 119 s each on 16 vCPUs (Intel Xeon).", "r²SCAN single point, 6 runs (79 to 81 atoms): 6 to 16 s each on 16 vCPUs (AMD EPYC, Intel Xeon).", "HSE06 single point, 6 runs (79 to 81 atoms): 17 to 45 s each on 16 vCPUs (AMD EPYC, Intel Xeon)."]}